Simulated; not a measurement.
{"formula": "HfV14W", "space_group": "Cmmm", "property": "orbital make-up of the electronic states", "method": {"name": "r²SCAN, with Löwdin's projections of the states", "program": "our DFT code", "known_error": "In our tests on 61 crystals, our DFT code and VASP agreed within 0.05 eV on a centre and 1 point on a share nine times in ten, but another choice of orbitals often changes a share by 10 to 60% of itself, and typically moves a centre by 0.1 eV, or by 0.3 for an early metal's d and 0.7 for a metal's p."}, "notes": ["Our DFT code projects the states on free atoms' orbitals, made orthogonal by Löwdin's method, and our own script averages over energy, so counts and shares are approximate.", "A shell's centre is the mean energy of the middle 80% of its filled states, over all its element's atoms, and its marks are the means around their 10% and 90% points. Its count includes its share of the bonds, so a formally empty shell has one too.", "Energies are from the Fermi level, and states are counted down to −17 eV. A shell may have gaps between its marks, so its centre is a mean and needn't be a level. Weight in a distant band can pull a mark far out, and the centre too.", "Densities of states are of both spins, and are converged to about 5%, except beside narrow peaks and in dips. Those at the Fermi level are averaged over about 0.1 eV, so beside a steep edge they take in its tail.", "The rest of the states lies in shells that aren't named, such as most elements' outer s, or in no orbital, as between the atoms. Most metals' empty p shells aren't projected on, so their neighbours' counts and shares take in part of that weight.", "These states are calculated without spin–orbit coupling, which would split Hf 5d and W 5d.", "The remaining notes are on the crystal's structure and ground state.", "r²SCAN can give a metal moments that are too large, or that the real one lacks, and can choose the wrong order."], "caution": "The crystal's structure or ground state is in some doubt; see the notes after the results.", "structure": {"cell": {"a": 6.118, "b": 8.648, "c": 8.59}, "sites": [["Hf", "2a", 0, 0, 0], ["V", "2c", 0.5, 0, 0.5], ["V", "2d", 0, 0, 0.5], ["V", "4e", 0.25, 0.25, 0], ["V", "4f", 0.25, 0.25, 0.5], ["V", "8n", 0, 0.2472, 0.26], ["V", "8o", 0.2595, 0, 0.2625], ["W", "2b", 0.5, 0, 0]], "relaxed_in": "r²SCAN", "starting_structure": "a guess, made by putting other elements into a known structure and scaling its cell"}, "values": {"filled_shells": {"Hf 5d": {"electrons_per_atom": 3.4, "centre_eV": -2.07, "lower_mark_eV": -3.7, "upper_mark_eV": -0.4}, "V 3d": {"electrons_per_atom": 4.0, "centre_eV": -1.49, "lower_mark_eV": -3.0, "upper_mark_eV": -0.3}, "W 5d": {"electrons_per_atom": 5.2, "centre_eV": -2.2, "lower_mark_eV": -3.6, "upper_mark_eV": -0.7}}, "states_at_the_fermi_level_per_eV_per_atom": 1.25, "mean_states_per_eV_per_atom_in_ranges_from_the_fermi_level": {"−1.5 to 0 eV": 1.53, "−0.3 to 0 eV": 1.39, "0 to 0.3 eV": 1.22, "0 to 1.5 eV": 0.83}, "shares_at_the_fermi_level_percent": {"V 3d": 81, "Hf 5d": 4, "W 5d": 3, "the rest": 13}, "states_at_the_fermi_level_per_eV_per_atom_of_its_element": {"Hf 5d": 0.76, "V 3d": 1.15, "W 5d": 0.6}}, "ground_state": {"method": "r²SCAN", "program": "our DFT code", "energy_above_hull_meV_per_atom": 57, "magnetic_order": "antiferromagnetic"}, "notes_on_the_results": {"notes": ["Within 1.5 eV of the Fermi level the density of states, per eV and atom and averaged over about 0.1 eV, is highest (1.93) at −1.35 eV. It stays above half of that from −1.78 to +0.53 eV, which reaches beyond those 1.5 eV. Within 1.5 eV of the Fermi level it is lowest (0.39) at +0.85 eV.", "The remaining notes are on the crystal's structure and ground state.", "In its magnetic order, a distortion shifts atoms by up to 0.03 Å, which is averaged out in the structure that is given."]}, "run_times": {"this_property": ["Our DFT code, r²SCAN single point with density of states (32 atoms, 96 k-points, 704-point k-mesh for the density of states, spin-polarised): 14 min on 16 vCPUs (AMD EPYC)."]}}